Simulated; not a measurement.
{"series": "Adsorption of the hydrides of Ge, As, Se and Br on hydroxylated α-Al₂O₃(0001), with 15.3 bridging OH per nm²", "what_changes": "the element", "about": "These values are gathered from the members' own records, and the series may have further members that aren't given here. A pair of members is compared in the methods that have both. The methods disagree on it if two put it in opposite orders, each by more than any stated margin, and it's otherwise too close to tell if one is within that margin. Signs are counted likewise. A percentage is null where the mean size is within the margin. Agreement between methods doesn't show that they're right.", "quantities": [{"quantity": "adsorption energy, in eV", "methods_and_checks": ["Plane-wave PAW DFT, with one adsorbate in a periodic slab's cell. A learned potential proposed the poses, r²SCAN+rVV10 relaxed the best, and the other functionals took its lowest structure, which they relaxed again on metals and left as it was elsewhere, so another form may be lower in them. Each value is for the lowest structure found in which the adsorbate stays whole, counted from the clean slab and the free adsorbate, and is negative for binding. A member that reacted in every start, or in effect in its lowest structure, is missing. Reactions weren't searched for and no barrier was calculated, so a member with no remark on a lower product may be only metastable too. Members can also differ in their cell, as each one's coverage shows, and unlike surfaces in their slab's thickness and in how fully they're ended."], "members": [{"member": "GeH4", "note": "0.7 per nm²; no bond to the surface; its class is unchecked against measurements", "r²SCAN+rVV10": -0.28, "rev-vdW-DF2": -0.25, "RPBE-D3": -0.32, "HSE06-D3": -0.36, "ωB97M-V": -0.32}, {"member": "AsH3", "note": "0.7 per nm²; no bond to the surface; its class is unchecked against measurements", "r²SCAN+rVV10": -0.31, "rev-vdW-DF2": -0.28, "RPBE-D3": -0.34, "HSE06-D3": -0.4, "ωB97M-V": -0.34}, {"member": "H2Se", "note": "0.7 per nm²; hydrogen-bonded; its class is unchecked against measurements", "r²SCAN+rVV10": -0.44, "rev-vdW-DF2": -0.41, "RPBE-D3": -0.47, "HSE06-D3": -0.5, "ωB97M-V": -0.35}, {"member": "HBr", "note": "0.7 per nm²; no bond to the surface; the search also met a lower product of a reaction, at -1.19 eV in r²SCAN+rVV10; its class is unchecked against measurements", "r²SCAN+rVV10": -0.31, "rev-vdW-DF2": -0.29, "RPBE-D3": -0.32, "HSE06-D3": -0.35, "ωB97M-V": -0.3}], "agreement": {"margin": 0.05, "all methods": {"on_each_member's_sign": {"agree": 4, "disagree": 0}, "on_each_pair's_order": {"agree": 0, "disagree": 0, "too_close_to_tell": 6}}, "rev-vdW-DF2 against r²SCAN+rVV10": {"on_each_member's_sign": {"agree": 4, "disagree": 0}, "on_each_pair's_order": {"agree": 3, "disagree": 0, "too_close_to_tell": 3}, "mean_difference": 0.0275, "mean_absolute_difference_as_percent_of_the_mean_size": 8.2, "mean_absolute_difference_in_changes_between_members_as_percent_of_their_mean_size": 6.3}, "RPBE-D3 against r²SCAN+rVV10": {"on_each_member's_sign": {"agree": 4, "disagree": 0}, "on_each_pair's_order": {"agree": 3, "disagree": 0, "too_close_to_tell": 3}, "mean_difference": -0.0275, "mean_absolute_difference_as_percent_of_the_mean_size": 8.2, "mean_absolute_difference_in_changes_between_members_as_percent_of_their_mean_size": 18.7}, "HSE06-D3 against r²SCAN+rVV10": {"on_each_member's_sign": {"agree": 4, "disagree": 0}, "on_each_pair's_order": {"agree": 3, "disagree": 0, "too_close_to_tell": 3}, "mean_difference": -0.0675, "mean_absolute_difference_as_percent_of_the_mean_size": 20.1, "mean_absolute_difference_in_changes_between_members_as_percent_of_their_mean_size": 35.4}, "ωB97M-V against r²SCAN+rVV10": {"on_each_member's_sign": {"agree": 4, "disagree": 0}, "on_each_pair's_order": {"agree": 0, "disagree": 0, "too_close_to_tell": 6}, "mean_difference": 0.0075, "mean_absolute_difference_as_percent_of_the_mean_size": 12.7, "mean_absolute_difference_in_changes_between_members_as_percent_of_their_mean_size": 89.6}}}]}